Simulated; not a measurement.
{"series": "The ideal strength of fcc Al in tension along [1 1 1], by pressure", "what_changes": "the hydrostatic pressure", "about": "These values are gathered from the members' own records, and the series may have further members that aren't given here. A pair of members is compared in the methods that have both. The methods disagree on it if two put it in opposite orders, each by more than any stated margin, and it's otherwise too close to tell if one is within that margin. Signs are counted likewise. A percentage is null where the mean size is within the margin. Agreement between methods doesn't show that they're right.", "quantities": [{"quantity": "the peak stress, in GPa", "methods_and_checks": [{"for": ["-2 GPa", "4 GPa", "8 GPa"], "about": "The ideal strength is the first peak of the true stress against the engineering strain, along a path that keeps the cell's periodicity and the symmetry that the load leaves. It is an upper bound for a crystal with no defects, and real ones usually fail far below it. Each functional followed its own path in VASP 6.6.1 (a patched build). Values of this sort haven't been checked against measurements."}, {"for": ["0 GPa"], "about": "The ideal strength is the first peak of the true stress against the engineering strain, along a path that keeps the cell's periodicity and the symmetry that the load leaves. It is an upper bound for a crystal with no defects, and real ones usually fail far below it. Each functional followed its own path in VASP 6.6.1 (a patched build). On the cases calculated so far, the main method missed its check against published measurements, most of them taken from abstracts or at second hand: the limit in tension should be at least the strength of the best whiskers, nanowires and sheets, and was 2.4 times that at the median of 31 axes. But it was over 10% below in 5, mostly fcc metals along [1 1 0], whose measurements are themselves doubtful. Over all, the order was right in 84% of the pairs whose measurements differ by over 30%."}], "members": [{"member": "-2 GPa", "note": "In r²SCAN the path becomes unstable at about 16.4% strain and 9.94 GPa, which is 95% of its highest stress, by a soft phonon at q = (1, 0, 0). Beyond that the crystal would leave this path. It may fail there, or turn into a less symmetric form that carries more, which wasn't followed.", "r2SCAN": 10.5, "PBEsol": 9.85, "RPBE": 8.3}, {"member": "0 GPa", "note": "In r²SCAN the path becomes unstable at about 16.7% strain and 11.6 GPa, which is 94% of its highest stress, by a soft phonon at q = (0.5, 0.5, -0.5). Beyond that the crystal would leave this path. It may fail there, or turn into a less symmetric form that carries more, which wasn't followed.", "r2SCAN": 12.4, "PBEsol": 11.8, "RPBE": 10.2}, {"member": "4 GPa", "note": "In r²SCAN the path becomes unstable at about 17.1% strain and 14.8 GPa, which is 92% of its highest stress, by a soft phonon at q = (0.5, 0.5, -0.5). Beyond that the crystal would leave this path. It may fail there, or turn into a less symmetric form that carries more, which wasn't followed.", "r2SCAN": 16.1, "PBEsol": 15.8, "RPBE": 14.1}, {"member": "8 GPa", "note": "In r²SCAN the path becomes unstable at about 17.3% strain and 17.9 GPa, which is 90% of its highest stress, by a soft phonon at q = (0.5, 0.5, -0.5). Beyond that the crystal would leave this path. It may fail there, or turn into a less symmetric form that carries more, which wasn't followed.", "r2SCAN": 20.0, "PBEsol": 19.7, "RPBE": 18.0}], "agreement": {"margin": 0.2, "all methods": {"on_each_member's_sign": {"agree": 4, "disagree": 0}, "on_each_pair's_order": {"agree": 6, "disagree": 0}}, "PBEsol against r2SCAN": {"on_each_member's_sign": {"agree": 4, "disagree": 0}, "on_each_pair's_order": {"agree": 6, "disagree": 0}, "mean_difference": -0.463, "mean_absolute_difference_as_percent_of_the_mean_size": 3.1, "mean_absolute_difference_in_changes_between_members_as_percent_of_their_mean_size": 4.2}, "RPBE against r2SCAN": {"on_each_member's_sign": {"agree": 4, "disagree": 0}, "on_each_pair's_order": {"agree": 6, "disagree": 0}, "mean_difference": -2.1, "mean_absolute_difference_as_percent_of_the_mean_size": 14.2, "mean_absolute_difference_in_changes_between_members_as_percent_of_their_mean_size": 2.5}}}, {"quantity": "the strain at the peak, in per cent", "methods_and_checks": [{"for": ["-2 GPa", "4 GPa", "8 GPa"], "about": "The ideal strength is the first peak of the true stress against the engineering strain, along a path that keeps the cell's periodicity and the symmetry that the load leaves. It is an upper bound for a crystal with no defects, and real ones usually fail far below it. Each functional followed its own path in VASP 6.6.1 (a patched build). Values of this sort haven't been checked against measurements."}, {"for": ["0 GPa"], "about": "The ideal strength is the first peak of the true stress against the engineering strain, along a path that keeps the cell's periodicity and the symmetry that the load leaves. It is an upper bound for a crystal with no defects, and real ones usually fail far below it. Each functional followed its own path in VASP 6.6.1 (a patched build). On the cases calculated so far, the main method missed its check against published measurements, most of them taken from abstracts or at second hand: the limit in tension should be at least the strength of the best whiskers, nanowires and sheets, and was 2.4 times that at the median of 31 axes. But it was over 10% below in 5, mostly fcc metals along [1 1 0], whose measurements are themselves doubtful. Over all, the order was right in 84% of the pairs whose measurements differ by over 30%."}], "members": [{"member": "-2 GPa", "note": "In r²SCAN the path becomes unstable at about 16.4% strain and 9.94 GPa, which is 95% of its highest stress, by a soft phonon at q = (1, 0, 0). Beyond that the crystal would leave this path. It may fail there, or turn into a less symmetric form that carries more, which wasn't followed.", "r2SCAN": 22.5, "PBEsol": 27.5, "RPBE": 27.5}, {"member": "0 GPa", "note": "In r²SCAN the path becomes unstable at about 16.7% strain and 11.6 GPa, which is 94% of its highest stress, by a soft phonon at q = (0.5, 0.5, -0.5). Beyond that the crystal would leave this path. It may fail there, or turn into a less symmetric form that carries more, which wasn't followed.", "r2SCAN": 22.5, "PBEsol": 30.0, "RPBE": 30.0}, {"member": "4 GPa", "note": "In r²SCAN the path becomes unstable at about 17.1% strain and 14.8 GPa, which is 92% of its highest stress, by a soft phonon at q = (0.5, 0.5, -0.5). Beyond that the crystal would leave this path. It may fail there, or turn into a less symmetric form that carries more, which wasn't followed.", "r2SCAN": 25.0, "PBEsol": 35.0, "RPBE": 32.5}, {"member": "8 GPa", "note": "In r²SCAN the path becomes unstable at about 17.3% strain and 17.9 GPa, which is 90% of its highest stress, by a soft phonon at q = (0.5, 0.5, -0.5). Beyond that the crystal would leave this path. It may fail there, or turn into a less symmetric form that carries more, which wasn't followed.", "r2SCAN": 27.5, "PBEsol": 37.5, "RPBE": 37.5}], "agreement": {"margin": 2.0, "all methods": {"on_each_member's_sign": {"agree": 4, "disagree": 0}, "on_each_pair's_order": {"agree": 5, "disagree": 0, "too_close_to_tell": 1}}, "PBEsol against r2SCAN": {"on_each_member's_sign": {"agree": 4, "disagree": 0}, "on_each_pair's_order": {"agree": 5, "disagree": 0, "too_close_to_tell": 1}, "mean_difference": 8.12, "mean_absolute_difference_as_percent_of_the_mean_size": 33.3, "mean_absolute_difference_in_changes_between_members_as_percent_of_their_mean_size": 100.0}, "RPBE against r2SCAN": {"on_each_member's_sign": {"agree": 4, "disagree": 0}, "on_each_pair's_order": {"agree": 5, "disagree": 0, "too_close_to_tell": 1}, "mean_difference": 7.5, "mean_absolute_difference_as_percent_of_the_mean_size": 30.8, "mean_absolute_difference_in_changes_between_members_as_percent_of_their_mean_size": 85.7}}}]}